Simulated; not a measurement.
{"reaction": "Al(CH3)2Cl + SiH2I2 → Al(CH3)2I + SiH2ClI", "what": "Exchange of ligands in the gas: Cl on Al changes places with I on the Si of SiH2I2.", "about": "One reaction of two uncharged molecules in the gas. The first is a precursor for atomic layer or chemical vapour deposition, a fragment of one or the product of its earlier exchanges, and the other a co-reactant, etchant, by-product or radical that it may meet. Such reactions run where doses overlap, and are only analogues of those on a surface. The reaction was listed by rule, so the same pair may react faster in another way, and its molecules may never have been made. Each is taken as a monomer, though some, such as BH3 and many of Al's, dimerise. Formulas show which atoms are joined, and no multiple bonds.", "method": {"program": "PySCF 2.15.1, in Gaussian basis sets with density fitting. Elements beyond Kr have scalar-relativistic core potentials, and lighter ones no relativity.", "search": "The learned potential OrbMol-v2 searched each molecule's shapes, conformers and spins. It sought the path from random guesses with the bonds half made, and by drawing the free molecules together, and followed each saddle down on both sides. Isomers of one complex are taken to interconvert freely.", "structures": "The lowest few forms of each molecule and the lowest path's saddles were relaxed in ωB97X-D3(BJ), in def2-TZVP with def2-SVP on C and H. So were that path's intermediates, and the reactants' complex and the deepest one where the potential binds them by over 34 kJ/mol, in one whole spin. That functional also gave the harmonic vibrations (by finite differences), the dipoles, the Mayer bond orders and the Hirshfeld charges, whose free atoms are spherical, spin-restricted Hartree–Fock ones.", "energies": "Single points on those structures in def2-TZVPD, with no counterpoise correction. ωB97M-V is the main method, and each molecule has the spin that is lowest in it. Open shells are unrestricted, and so is a singlet saddle, pair's complex or molecule with a partly filled d shell, where ωB97X-D3(BJ) finds that lower. Those states were tested for stability only in that functional, from which the others start. The d⁰ molecules of Cr, Ru and Os were tested too, unless a doubt says otherwise, but are taken as open shells only where all four functionals prefer that by 8 kJ/mol or more, since exact exchange favours it. Other singlet molecules are restricted and untested. r²SCAN has no exact exchange, and usually puts barriers too low. Spin–orbit coupling is left out, but for the levels of free O, OH and halogen atoms, which are from separate first-order PBE0 runs in our DFT code.", "CCSD(T)": "On restricted Hartree–Fock orbitals with a frozen core, in def2-TZVPP, plus MP2's change on going to def2-QZVPP. It isn't extrapolated to a complete basis. Transition metals' outer s and p shells, and the d shells of Ga to Br and In to I, are correlated in these valence bases with no counterpoise correction, which overbinds their saddles and complexes (by up to 26 kJ/mol, or 39%, in a few tests in MP2).", "thermal_terms": "Ideal gases at 1 bar, of rigid rotors with unscaled harmonic vibrations, each in one conformer. The entropy of modes under about 100 cm⁻¹ is damped by Grimme's formula. All the methods share these terms.", "rates": "Transition-state theory from the free reactants over each saddle, with Eckart's tunnelling. That is in series with their meeting, as hard spheres 5 Å across, and with the products' parting, by detailed balance with such a meeting (or for a single product, with its falling apart at kT/h). They're forward rates, in the limit of high pressure, with any complex in a steady state. An error of 10 kJ/mol changes one eightfold at 300 °C. The shared entropies' error can be tenfold too, and isn't in the spread."}, "known_errors": ["Against measurements on small molecules, ωB97M-V missed three of our five marks. Its reaction enthalpies are off by 7 kJ/mol on average (8%) in 27 cases with no transition metal, which passed, and by 20 (24%) in 14 with one, which missed. Its 16 rates of abstraction are off threefold on average, which passed. Its 12 other rates are off twentyfold, and their changes between like cases by 106%, which missed. The worst are its only two of transition metals: Ti(NMe2)4 with NH3 is ten million times too slow, for no known reason, and Fe(CO)4 with H2, which changes spin, 20,000 times too fast. Its 20 activation energies are off by 7 kJ/mol (42%), which missed. In that order CCSD(T), which lacks that Ti case, is off by 6%, 16%, elevenfold, eightfold and 21%. Four more cases have no calculated rate. Nearly all the rates are of silanes and germanes, and none is of Mo, W, Ru, Rh or Ir, nor of an exchange between centres, a silylation, an addition to an oxo or a transfer of O.", "In 47 random cases with a rate, most of them small, a separate search from other random starts gave one over ten times higher in 1 (2%), by 300,000 times, and over ten times lower in 2.", "DFT refines only the potential's lowest saddle for a stage, unless that fails. "], "molecules": {"Al(CH3)2Cl": {"spin": "singlet", "reacting_bonds": ["Al–Cl 2.11 Å, order 1.14"], "charges_e": ["Al +0.58"], "dipole_D": 2.18, "symmetry_number": 2}, "SiH2I2": {"spin": "singlet", "reacting_bonds": ["Si–I 2.41 Å, order 1.18"], "charges_e": ["Si +0.24"], "dipole_D": 0.84, "symmetry_number": 2}, "Al(CH3)2I": {"spin": "singlet", "reacting_bonds": ["Al–I 2.47 Å, order 1.13"], "charges_e": ["Al +0.53"], "dipole_D": 2.25, "symmetry_number": 2}, "SiH2ClI": {"spin": "singlet", "reacting_bonds": ["Si–Cl 2.04 Å, order 1.18"], "charges_e": ["Si +0.30"], "dipole_D": 1.06, "symmetry_number": 1}}, "reaction_enthalpy_at_298_K_kJ_mol": {"ωB97M-V": -1.0, "PW6B95-D3(BJ)": 0.7, "PBE0-D3(BJ)": 0.1, "r²SCAN-D4": 0.3, "CCSD(T)": -0.6, "range": "1.7 kJ/mol, of values near zero", "signs": "too near zero to tell"}, "of_which_zero_point_kJ_mol": 0.9, "reaction_entropy_at_298_K_J_mol_K": 6.1, "ωB97M-V_reaction_free_energy_at_1_bar_kJ_mol": {"100 °C": -3.3, "200 °C": -4.0, "300 °C": -4.7, "400 °C": -5.4}, "paths": [{"whole_spin": "singlet", "tries": 128, "path": "The lowest found. A lower one may exist.", "stages": [{"saddle_between": "the reactants' complex and the products' complex, by descents in DFT", "imaginary_mode_cm-1": "120i", "enthalpy_over_the_free_reactants_at_298_K_kJ_mol": {"ωB97M-V": 42.6, "PW6B95-D3(BJ)": 31.9, "PBE0-D3(BJ)": 30.4, "r²SCAN-D4": 38.1, "CCSD(T)": 44.4, "range": "14.0 kJ/mol, 37% of their mean size", "signs": "agree"}, "of_which_zero_point_kJ_mol": 4.7, "entropy_at_298_K_J_mol_K": -184.6, "parting": ["Al–Cl 2.32 Å, order 0.59", "Si–I 2.74 Å, order 0.66"], "forming": ["Al–I 2.61 Å, order 0.66", "Si–Cl 2.31 Å, order 0.69"], "charge_on_the_first_reactants_atoms_e": 0.0, "structure_Å": "Al 0.00 0.00 0.00; C 1.82 0.68 -0.12; H 2.24 0.91 0.87; H 1.86 1.60 -0.73; H 2.48 -0.06 -0.60; C -1.20 -0.47 -1.45; H -2.19 -0.78 -1.08; H -0.79 -1.31 -2.05; H -1.34 0.38 -2.14; Cl -1.14 1.40 1.45; I -0.14 -1.72 1.96; Si -0.42 0.55 3.47; H -1.14 1.72 4.01; H 1.02 0.81 3.39; I -0.99 -0.92 5.36"}], "lowest_complexes_found": [{"what": "the reactants' complex", "enthalpy_over_the_free_reactants_at_298_K_kJ_mol": {"ωB97M-V": -31.9, "PW6B95-D3(BJ)": -35.7, "PBE0-D3(BJ)": -35.6, "r²SCAN-D4": -29.3, "range": "6.4 kJ/mol, 19% of their mean size", "signs": "agree"}, "entropy_at_298_K_J_mol_K": -164.1, "parting": ["Al–Cl 2.15 Å, order 1.00", "Si–I 2.45 Å, order 1.03"], "forming": ["Al–I 2.85 Å, order 0.34", "Si–Cl 3.29 Å, order 0.08"], "charge_on_the_first_reactants_atoms_e": -0.21}, {"what": "the products' complex", "enthalpy_over_the_free_reactants_at_298_K_kJ_mol": {"ωB97M-V": -33.8, "PW6B95-D3(BJ)": -34.7, "PBE0-D3(BJ)": -34.7, "r²SCAN-D4": -28.8, "range": "5.9 kJ/mol, 18% of their mean size", "signs": "agree"}, "entropy_at_298_K_J_mol_K": -163.5, "parting": ["Al–Cl 2.55 Å, order 0.33", "Si–I 3.58 Å, order 0.10"], "forming": ["Al–I 2.52 Å, order 0.97", "Si–Cl 2.10 Å, order 0.97"], "charge_on_the_first_reactants_atoms_e": 0.04}]}], "rates": {"°C": [100, 200, 300, 400], "log10_rate_constant_cm3_per_molecule_and_s": {"ωB97M-V": [-22.0, -20.6, -19.6, -18.9], "PW6B95-D3(BJ)": [-20.5, -19.4, -18.7, -18.1], "PBE0-D3(BJ)": [-20.3, -19.3, -18.5, -18.0], "r²SCAN-D4": [-21.4, -20.1, -19.2, -18.6], "CCSD(T)": [-22.3, -20.8, -19.8, -19.1], "range": [2.0, 1.5, 1.3, 1.1]}, "ωB97M-V_log10_chance_per_collision": [-12.5, -11.1, -10.1, -9.5], "ωB97M-V_limited_at_300_°C_by": "a saddle", "ωB97M-V_tunnelling_factor_at_the_highest_saddle": [1.0, 1.0, 1.0, 1.0]}, "run_times": ["search over shapes, conformers and spins, with the learned potential OrbMol-v2, 4 runs (5 to 10 atoms): 13 to 28 s each on 4 vCPUs (AMD EPYC).", "ωB97X-D3(BJ) relaxations and vibrations, and single points in four functionals, in PySCF, 4 runs (5 to 10 atoms): 95 to 277 s each on 4 vCPUs (AMD EPYC).", "search for a reaction's path, with the learned potential OrbMol-v2, 2 runs (15 atoms): 376 to 467 s each on 16 vCPUs (AMD EPYC).", "ωB97X-D3(BJ) saddle search and vibrations, and single points in four functionals, in PySCF (15 atoms): 2,882 s on 8 vCPUs (AMD EPYC).", "ωB97X-D3(BJ) relaxation of a complex, its vibrations, and single points in four functionals, in PySCF, 2 runs (15 atoms): 1,499 to 1,524 s each on 8 vCPUs (AMD EPYC).", "CCSD(T) in a triple-zeta basis, and MP2 in that and a quadruple-zeta one, in PySCF (15 atoms): 4,529 s on 32 vCPUs (AMD EPYC).", "CCSD(T) in a triple-zeta basis, and MP2 in that and a quadruple-zeta one, in PySCF, 3 runs (5 to 10 atoms): 122 to 258 s each on 8 vCPUs (AMD EPYC).", "CCSD(T) in a triple-zeta basis, and MP2 in that and a quadruple-zeta one, in PySCF (5 atoms): 82 s on 4 vCPUs (AMD EPYC)."]}